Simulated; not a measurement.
{"formula": "Rb2AuVSe4", "space_group": "Fddd", "property": "Bader charges", "method": {"name": "r²SCAN+rVV10, with Bader's analysis of the density", "program": "our DFT code", "known_error": "In our tests on over 100 crystals, our DFT code's and VASP's mean charges of an element differed by 0.01 e in the median, and by about 0.3 e at most, in perchlorates, where our DFT code's match a calculation with all the electrons."}, "notes": ["A Bader charge is not an oxidation state: in a salt it's usually smaller, and in an alloy it also counts how the atoms share the space.", "Our own script averages the atoms' charges, and gives any maximum of the density on a bond between two like atoms of a non-metal or metalloid to those atoms.", "The values leave out spin–orbit coupling.", "The remaining notes are on the crystal's structure and ground state.", "The gap in r²SCAN+rVV10 is typically 20 to 30% too narrow, by our tests."], "structure": {"origin_choice": 2, "cell": {"a": 5.84, "b": 13.711, "c": 23.723}, "sites": [["Rb", "16g", 0.125, 0.125, 0.4422], ["Au", "8a", 0.125, 0.125, 0.125], ["V", "8b", 0.125, 0.125, 0.625], ["Se", "32h", 0.088, 0.2745, 0.9332]], "relaxed_in": "r²SCAN+rVV10", "starting_structure": "a guess, made by putting other elements into another crystal's structure, and relaxing or resizing it with learned potentials"}, "values": {"mean_charges_e": {"Rb": 0.82, "Au": -0.08, "V": 1.41, "Se": -0.74}, "mean_basin_volumes_Å3": {"Rb": 28.0, "Au": 26.0, "V": 10.5, "Se": 36.2}}, "ground_state": {"method": "r²SCAN+rVV10", "program": "our DFT code", "energy_above_hull_meV_per_atom": 5, "magnetic_order": "none"}, "run_times": {"this_property": ["Our DFT code, r²SCAN+rVV10 single point with Bader charges (16 atoms, 80 k-points): 22 s on 16 vCPUs (Intel Xeon)."]}}